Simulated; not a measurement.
{"reaction": "WF6 + HBr → WBrF5 + HF", "what": "Protolysis in the gas: the Br of HBr takes the place of F on W, and that leaves with its H.", "about": "One reaction of two uncharged molecules in the gas. The first is a precursor for atomic layer or chemical vapour deposition, a fragment of one or the product of its earlier exchanges, and the other a co-reactant, etchant, by-product or radical that it may meet. Such reactions run where doses overlap, and are only analogues of those on a surface. The reaction was listed by rule, so the same pair may react faster in another way, and its molecules may never have been made. Each is taken as a monomer, though some, such as BH3 and many of Al's, dimerise. Formulas show which atoms are joined, and no multiple bonds.", "method": {"program": "PySCF 2.15.1, in Gaussian basis sets with density fitting. Elements beyond Kr have scalar-relativistic core potentials, and lighter ones no relativity.", "search": "The learned potential OrbMol-v2 searched each molecule's shapes, conformers and spins. It sought the path from random guesses with the bonds half made, and by drawing the free molecules together, and followed each saddle down on both sides. Isomers of one complex are taken to interconvert freely.", "structures": "The lowest few forms of each molecule and the lowest path's saddles were relaxed in ωB97X-D3(BJ), in def2-TZVP with def2-SVP on C and H. So were that path's intermediates, and the reactants' complex and the deepest one where the potential binds them by over 34 kJ/mol, in one whole spin. That functional also gave the harmonic vibrations (by finite differences), the dipoles, the Mayer bond orders and the Hirshfeld charges, whose free atoms are spherical, spin-restricted Hartree–Fock ones.", "energies": "Single points on those structures in def2-TZVPD, with no counterpoise correction. ωB97M-V is the main method, and each molecule has the spin that is lowest in it. Open shells are unrestricted, and so is a singlet saddle, pair's complex or molecule with a partly filled d shell, where ωB97X-D3(BJ) finds that lower. Those states were tested for stability only in that functional, from which the others start. The d⁰ molecules of Cr, Ru and Os were tested too, unless a doubt says otherwise, but are taken as open shells only where all four functionals prefer that by 8 kJ/mol or more, since exact exchange favours it. Other singlet molecules are restricted and untested. r²SCAN has no exact exchange, and usually puts barriers too low. Spin–orbit coupling is left out, but for the levels of free O, OH and halogen atoms, which are from separate first-order PBE0 runs in our DFT code.", "CCSD(T)": "On restricted Hartree–Fock orbitals with a frozen core, in def2-TZVPP, plus MP2's change on going to def2-QZVPP. It isn't extrapolated to a complete basis. Transition metals' outer s and p shells, and the d shells of Ga to Br and In to I, are correlated in these valence bases with no counterpoise correction, which overbinds their saddles and complexes (by up to 26 kJ/mol, or 39%, in a few tests in MP2).", "thermal_terms": "Ideal gases at 1 bar, of rigid rotors with unscaled harmonic vibrations, each in one conformer. The entropy of modes under about 100 cm⁻¹ is damped by Grimme's formula. All the methods share these terms.", "rates": "Transition-state theory from the free reactants over each saddle, with Eckart's tunnelling. That is in series with their meeting, as hard spheres 5 Å across, and with the products' parting, by detailed balance with such a meeting (or for a single product, with its falling apart at kT/h). They're forward rates, in the limit of high pressure, with any complex in a steady state. An error of 10 kJ/mol changes one eightfold at 300 °C. The shared entropies' error can be tenfold too, and isn't in the spread."}, "known_errors": ["Against measurements on small molecules, ωB97M-V missed three of our five marks. Its reaction enthalpies are off by 7 kJ/mol on average (8%) in 27 cases with no transition metal, which passed, and by 20 (24%) in 14 with one, which missed. Its 16 rates of abstraction are off threefold on average, which passed. Its 12 other rates are off twentyfold, and their changes between like cases by 106%, which missed. The worst are its only two of transition metals: Ti(NMe2)4 with NH3 is ten million times too slow, for no known reason, and Fe(CO)4 with H2, which changes spin, 20,000 times too fast. Its 20 activation energies are off by 7 kJ/mol (42%), which missed. In that order CCSD(T), which lacks that Ti case, is off by 6%, 16%, elevenfold, eightfold and 21%. Four more cases have no calculated rate. Nearly all the rates are of silanes and germanes, and none is of Mo, W, Ru, Rh or Ir, nor of an exchange between centres, a silylation, an addition to an oxo or a transfer of O.", "In 47 random cases with a rate, most of them small, a separate search from other random starts gave one over ten times higher in 1 (2%), by 300,000 times, and over ten times lower in 2.", "DFT refines only the potential's lowest saddle for a stage, unless that fails. "], "molecules": {"WF6": {"spin": "singlet", "reacting_bonds": ["W–F 1.84 Å, order 1.09"], "charges_e": ["W +0.99"], "dipole_D": 0.0, "symmetry_number": 24}, "HBr": {"spin": "singlet", "reacting_bonds": ["H–Br 1.42 Å, order 0.99"], "dipole_D": 0.95, "symmetry_number": 1}, "WBrF5": {"spin": "singlet", "reacting_bonds": ["W–Br 2.41 Å, order 1.20"], "charges_e": ["W +0.89"], "dipole_D": 1.01, "symmetry_number": 4}, "HF": {"spin": "singlet", "reacting_bonds": ["H–F 0.93 Å, order 0.97"], "dipole_D": 1.9, "symmetry_number": 1}}, "reaction_enthalpy_at_298_K_kJ_mol": {"ωB97M-V": 51.2, "PW6B95-D3(BJ)": 38.6, "PBE0-D3(BJ)": 37.3, "r²SCAN-D4": 45.8, "CCSD(T)": 40.5, "range": "13.9 kJ/mol, 33% of their mean size", "signs": "agree"}, "of_which_zero_point_kJ_mol": 4.2, "reaction_entropy_at_298_K_J_mol_K": 11.4, "ωB97M-V_reaction_free_energy_at_1_bar_kJ_mol": {"100 °C": 47.1, "200 °C": 46.1, "300 °C": 45.1, "400 °C": 44.0}, "paths": [{"whole_spin": "singlet", "tries": 192, "path": "The lowest found. A lower one may exist.", "stages": [{"saddle_between": "the reactants' complex and the products' complex, by descents in DFT", "imaginary_mode_cm-1": "611i", "enthalpy_over_the_free_reactants_at_298_K_kJ_mol": {"ωB97M-V": 111.8, "PW6B95-D3(BJ)": 105.5, "PBE0-D3(BJ)": 102.2, "r²SCAN-D4": 93.9, "CCSD(T)": 110.1, "range": "17.9 kJ/mol, 17% of their mean size", "signs": "agree"}, "of_which_zero_point_kJ_mol": 1.6, "entropy_at_298_K_J_mol_K": -129.7, "parting": ["W–F 2.05 Å, order 0.62", "H–Br 1.58 Å, order 0.64"], "forming": ["W–Br 2.81 Å, order 0.54", "H–F 1.27 Å, order 0.30"], "charge_on_the_first_reactants_atoms_e": -0.07, "structure_Å": "W 0.00 0.00 0.00; F 1.26 0.20 1.31; F 0.53 1.69 -0.54; F -1.13 -0.82 1.51; F -1.64 0.01 -0.80; F 0.75 -0.31 -1.65; F 0.42 -1.79 0.05; Br -1.37 1.84 1.62; H -1.54 0.30 1.93"}]}], "rates": {"°C": [100, 200, 300, 400], "log10_rate_constant_cm3_per_molecule_and_s": {"ωB97M-V": [-28.8, -25.4, -23.1, -21.5], "PW6B95-D3(BJ)": [-27.9, -24.7, -22.5, -21.0], "PBE0-D3(BJ)": [-27.4, -24.3, -22.2, -20.8], "r²SCAN-D4": [-26.3, -23.4, -21.5, -20.1], "CCSD(T)": [-28.5, -25.2, -23.0, -21.4], "range": [2.5, 2.0, 1.6, 1.4]}, "ωB97M-V_log10_chance_per_collision": [-19.2, -15.9, -13.6, -12.1], "ωB97M-V_limited_at_300_°C_by": "a saddle", "ωB97M-V_tunnelling_factor_at_the_highest_saddle": [1.3, 1.2, 1.1, 1.1]}, "doubts": ["Some of these results are doubtful; see the notes after them."], "notes_on_the_results": {"doubts": ["On the potential the singlet saddle's descent towards the products stops in a strained form, about 36 kJ/mol over them. The way between the two wasn't sought, so the barrier may be higher."]}, "run_times": ["search over shapes, conformers and spins, with the learned potential OrbMol-v2, 4 runs (2 to 7 atoms): 12 to 21 s each on 4 vCPUs (AMD EPYC, Intel Xeon).", "ωB97X-D3(BJ) relaxations and vibrations, and single points in four functionals, in PySCF, 2 runs (7 atoms): 278 to 495 s each on 8 vCPUs (AMD EPYC).", "ωB97X-D3(BJ) relaxations and vibrations, and single points in four functionals, in PySCF, 2 runs (2 atoms): 10 s each on 4 vCPUs (AMD EPYC).", "search for a reaction's path, with the learned potential OrbMol-v2, 2 runs (9 atoms): 217 to 337 s each on 16 vCPUs (AMD EPYC).", "ωB97X-D3(BJ) saddle search and vibrations, and single points in four functionals, in PySCF (9 atoms): 1,470 s on 8 vCPUs (AMD EPYC).", "CCSD(T) in a triple-zeta basis, and MP2 in that and a quadruple-zeta one, in PySCF, 3 runs (7 to 9 atoms): 630 to 2,221 s each on 16 vCPUs (AMD EPYC).", "CCSD(T) in a triple-zeta basis, and MP2 in that and a quadruple-zeta one, in PySCF, 2 runs (2 atoms): 4 to 6 s each on 4 vCPUs (AMD EPYC)."]}